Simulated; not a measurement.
{"formula": "Pt2SnSe6", "space_group": "C2/m", "property": "quasiparticle band gap", "method": {"name": "G₀W₀ from r²SCAN with the DFT code's correction for the incomplete basis, without phonons or spin–orbit coupling, but for the values that name the coupling", "program": "The DFT code, with the basis correction from", "known_error": "In our tests on 13 compounds of Ru, Pd, Os, Ir or Pt, G₀W₀ from r²SCAN with the basis correction and the self-energy's diagonal alone missed 8 measured band gaps by 0.1 eV on average (by 13% in the median) and by 0.3 at worst, and was too wide in 5 and too narrow in 3. It lay from 0.12 eV below to 0.54 eV above the 5 measured optical gaps, which excitons can lower, and differed from them by 10% in the median. Spin–orbit coupling was included in those tests."}, "notes": ["For the gap with spin–orbit coupling, each band edge is moved as the coupling moves it in r²SCAN.", "Coordinates of k are in the reciprocal axes of the conventional cell."], "structure": {"cell": {"a": 11.86, "b": 3.745, "c": 10.378, "beta": 113.6}, "sites": [["Pt", "4i", 0.3312, 0, 0.6642], ["Sn", "2a", 0, 0, 0], ["Se", "4i", 0.0136, 0, 0.2655], ["Se", "4i", 0.3229, 0, 0.4195], ["Se", "4i", 0.3217, 0, 0.9018]], "relaxed_in": "r²SCAN+rVV10", "starting_structure": "a guess, made by putting other elements into another crystal's structure, and relaxing or resizing it with learned potentials"}, "values": {"band_gap_eV": 1.06, "gap_type": "indirect", "valence_top_at": "Γ", "conduction_bottom_at": "near k = (0, 0.3, 0)", "least_direct_gap_eV": 1.58, "least_direct_gap_at": "near k = (0.01, 0.01, 0.26)", "numerical_error_eV": 0.25, "quasiparticle_weight_at_valence_top": 0.75, "quasiparticle_weight_at_conduction_bottom": 0.76, "gap_between_the_same_states_in_r²SCAN_eV": 0.72, "gap_between_the_same_states_with_bare_exchange_eV": 5.0, "band_gap_with_spin_orbit_eV": 1.02, "least_direct_gap_with_spin_orbit_eV": 1.56}, "ground_state": {"method": "r²SCAN+rVV10", "program": "dft", "energy_above_hull_meV_per_atom": 1, "band_gap_eV": 0.68, "band_gap_with_spin_orbit_eV": 0.64, "magnetic_order": "none"}, "notes_on_the_results": {"notes": ["G₀W₀ starts from r²SCAN without rVV10, whose gap on this structure is 0.71 eV.", "On 25 k-points, with the screening and the empty bands cut off at 100 eV, G₀W₀'s gap is an unconverged 1.12 eV between the final edge states. Extrapolating the mesh, from 16 and 25 points, changes that by +0.01 eV. The DFT code's own correction for the incomplete basis, taken from two further runs on that finer mesh, one without it and one with it and with the program's own choice of bands and screening cutoff, changes it by −0.08 eV. An edge lies between the mesh's points, where the correction is interpolated. The numerical error is about ±0.25 eV, mostly from the basis. The basis's share of that error isn't measured for this crystal, but is taken as 40% of the correction, and at least 0.25 eV.", "The compact d levels of Pt converge very slowly with the basis in GW, so where they form a band edge, the gap rests on the DFT code's correction for that basis, and may be off by a few tenths of an eV. Its accuracy isn't established for Pt, where the error may be larger.", "As is usual, this G₀W₀ takes only the self-energy's diagonal, and linearises the quasiparticle equation. The weights Z are from the runs without the basis correction.", "The DFT code gives the quasiparticle levels and their correction for the basis, and our own scripts extrapolate them in k-points and interpolate them onto a denser mesh of k-points."]}, "run_times": {"this_property": ["G₀W₀@r²SCAN quasiparticle energies with their ground state (9 atoms, 16 k-points, 553 bands, 100 eV screening cutoff): 60 s on 4 vCPUs (Intel Xeon).", "G₀W₀@r²SCAN quasiparticle energies with their ground state (9 atoms, 25 k-points, 553 bands, 100 eV screening cutoff): 26 s on 16 vCPUs (Intel Xeon).", "r²SCAN+rVV10 single point with band energies, 2 runs (9 atoms, 120 k-points): 27 s (bands at 3 k-points) and 29 s (bands at 9 k-points) on 4 vCPUs (Intel Xeon).", "G₀W₀@r²SCAN quasiparticle energies without the basis correction, with their ground state (9 atoms, 25 k-points, 553 bands, 100 eV screening cutoff): 1.9 min on 4 vCPUs (Intel Xeon).", "G₀W₀@r²SCAN quasiparticle energies with the basis correction, with their ground state (9 atoms, 25 k-points, 367 bands, 101 eV screening cutoff): 2.4 min on 4 vCPUs (Intel Xeon).", "r²SCAN single point, 2 runs (9 atoms): 8 s (48 k-points) and 18 s (180 k-points) on 4 vCPUs (AMD EPYC).", "r²SCAN single point with band energies (9 atoms, 120 k-points, bands at 179 k-points): 13 s on 16 vCPUs (AMD EPYC).", "r²SCAN single point with band energies, 2 runs (9 atoms, 120 k-points): 15 s (bands at 27 k-points) and 17 s (bands at 43 k-points) on 4 vCPUs (AMD EPYC).", "r²SCAN+SOC single point with band energies (9 atoms, 100 k-points, with a search for the band edges over many further k-points): 28 s on 16 vCPUs (Intel Xeon).", "r²SCAN single point with band energies (9 atoms, 120 k-points, bands at 3 k-points): 26 s on 4 vCPUs (Intel Xeon).", "Together these used 48 vCPU-minutes."]}}